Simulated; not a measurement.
{"formula": "Ra2YNbO6", "space_group": "Fm-3m", "property": "orbital make-up of the electronic states", "method": {"name": "r²SCAN, with Löwdin's projections of the states", "program": "our DFT code", "known_error": "In our tests on 61 crystals, our DFT code and VASP agreed within 0.05 eV on a centre and 1 point on a share nine times in ten, but another choice of orbitals often changes a share by 10 to 60% of itself, and typically moves a centre by 0.1 eV, or by 0.3 for an early metal's d and 0.7 for a metal's p."}, "notes": ["Our DFT code projects the states on free atoms' orbitals, made orthogonal by Löwdin's method, and our own script averages over energy, so counts and shares are approximate.", "A shell's centre is the mean energy of the middle 80% of its filled states, over all its element's atoms, and its marks are the means around their 10% and 90% points. Its count includes its share of the bonds, so a formally empty shell has one too.", "What a shell has below the lowest energy that is counted, as in the 2s bands of N, O and F, is left out, so its count can be short.", "Energies are from the valence-band top, and states are counted down to −12 eV. A shell may have gaps between its marks, so its centre is a mean and needn't be a level. Weight in a distant band can pull a mark far out, and the centre too.", "The shares of the highest filled and the lowest empty state are means over any states that are degenerate with them. Those within 0.3 eV can differ, since a flatter band nearby can outweigh that state.", "The rest of the states lies in shells that aren't named, such as most elements' outer s, or in no orbital, as between the atoms. Most metals' empty p shells aren't projected on, so their neighbours' counts and shares take in part of that weight.", "The empty d shell of Ra is projected on for the shares, and not for the counts.", "The d shells of Ra and Y are wide enough to take in part of the neighbours' states, so their weight in the filled states can be too high.", "The values leave out spin–orbit coupling.", "The remaining notes are on the crystal's structure and ground state.", "Nearly all the compounds of Ra from which the hull is built are copies of like elements' compounds, so a missing competing phase is likelier than usual.", "In a wide-gap oxide of Ti, V, Nb, Ta, Mo or W, the gap in r²SCAN is typically 0 to 15% below the measured edge of absorption, by our tests."], "values": {"filled_shells": {"Y 4d": {"electrons_per_atom": 1.3, "centre_eV": -2.28, "lower_mark_eV": -6.1, "upper_mark_eV": -0.9}, "Nb 4d": {"electrons_per_atom": 2.6, "centre_eV": -3.06, "lower_mark_eV": -4.3, "upper_mark_eV": -2.4}, "O 2p": {"electrons_per_atom": 5.1, "centre_eV": -1.56, "lower_mark_eV": -3.4, "upper_mark_eV": -0.3}}, "shares_within_0.3_eV_of_the_valence_band_top_percent": {"O 2p": 96, "Ra 6d": 2, "the rest": 2}, "shares_within_0.3_eV_of_the_conduction_band_bottom_percent": {"Nb 4d": 61, "Y 4d": 21, "O 2p": 9, "Ra 6d": 6, "the rest": 2}, "shares_of_the_highest_filled_state_percent": {"O 2p": 99, "the rest": 1}, "shares_of_the_lowest_empty_state_percent": {"Nb 4d": 66, "Y 4d": 22, "Ra 6d": 6, "O 2p": 4, "the rest": 2}}, "structure": {"cell": {"a": 8.541}, "sites": [["Ra", "8c", 0.25, 0.25, 0.25], ["Y", "4a", 0, 0, 0], ["Nb", "4b", 0.5, 0.5, 0.5], ["O", "24e", 0.2649, 0, 0]], "relaxed_in": "r²SCAN", "starting_structure": "a guess, made by putting other elements into another crystal's structure, with its cell estimated from like compounds, by learned potentials and a fit to DFT's volumes"}, "ground_state": {"method": "r²SCAN", "program": "our DFT code", "energy_above_hull_meV_per_atom": 0, "magnetic_order": "none"}, "run_times": {"this_property": ["Our DFT code, r²SCAN single point with density of states, 2 runs (10 atoms, 5×5×5 k-mesh, 11×11×11 k-mesh for the density of states): 8 to 16 s each on 16 vCPUs (Intel Xeon).", "Of these, the runs added for the analysis of the shells (methods run: r²SCAN) used 4.3 vCPU-minutes.", "Of these, the runs added for the analysis of the band edges (methods run: r²SCAN) used 2.1 vCPU-minutes.", "A calculation may also rest on runs that weren't added for it."]}}